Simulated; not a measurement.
{"formula": "LaRuGa", "space_group": "P4/nmm", "property": "Bader charges", "method": {"name": "r²SCAN, with Bader's analysis of the density", "program": "our DFT code", "known_error": "In our tests on over 100 crystals, our DFT code's and VASP's mean charges of an element differed by 0.01 e in the median, and by about 0.3 e at most, in perchlorates, where our DFT code's match a calculation with all the electrons."}, "notes": ["A Bader charge is not an oxidation state: in a salt it's usually smaller, and in an alloy it also counts how the atoms share the space.", "Our own script averages the atoms' charges, and gives any maximum of the density on a bond between two like atoms of a non-metal or metalloid to those atoms.", "Electrons between the atoms, as in an electride, count as an atom's unless the density has a maximum there."], "caution": "The crystal's structure or ground state is in some doubt; see the notes after the results.", "structure": {"origin_choice": 2, "cell": {"a": 4.491, "c": 6.828}, "sites": [["La", "2c", 0.25, 0.25, 0.2898], ["Ru", "2a", 0.75, 0.25, 0], ["Ga", "2c", 0.25, 0.25, 0.82]], "relaxed_in": "r²SCAN", "starting_structure": "a guess, made by putting other elements into another crystal's structure, and relaxing or resizing it with learned potentials"}, "values": {"mean_charges_e": {"La": 1.32, "Ru": -0.89, "Ga": -0.43}, "mean_basin_volumes_Å3": {"La": 25.9, "Ru": 20.2, "Ga": 22.8}}, "ground_state": {"method": "r²SCAN", "program": "our DFT code", "energy_above_hull_meV_per_atom": 0, "magnetic_order": "none"}, "notes_on_the_results": {"notes": ["The remaining notes are on the crystal's structure and ground state.", "Learned potentials relaxed some other structures of this formula and put them higher, and DFT didn't calculate them, so one may still be lower."]}, "run_times": {"this_property": ["Our DFT code, r²SCAN single point with Bader charges (6 atoms, 640 k-points): 20 s on 4 vCPUs (AMD EPYC)."]}}